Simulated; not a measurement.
{"material": "Pnma SrCO₃(100) on Pna2₁ CdP₂(100)", "family": "junctions of semiconductors and insulators", "design": {"substrate": "CdP2", "film": "SrCO3", "fit": 1}, "method": "One abrupt interface between two stoichiometric slabs in vacuum, at 0 K, with the film strained to the substrate. Indices are on the axes of each space group's standard setting. Each crystal was relaxed beforehand in r²SCAN+rVV10 in VASP. The learned potential PET-MAD ranked its faces and endings, and with D3 chose the arrangement, and but for magnetic metals and some other magnets set the film's thinning and inner displacements and each slab's far face, which DFT holds as they are. r²SCAN+rVV10 in our DFT code (PAW, 480 eV, dipole correction) relaxed up to 6 Å on each side of the interface, and the same atoms of each slab alone, for up to three pairs of endings. The values are those of the pair with the highest work of separation less the cost of its two cuts, which is the potential's less what the bare slabs gain in DFT. Band edges are those of the unstrained bulk crystals in HSE06, plus any spin–orbit shift from r²SCAN in VASP, lined up by the atoms' potentials in each slab's middle, and followed to the interface along any field there.", "check_against_measurements": {"summary": "The valence offsets were compared with published measurements on 103 pairs, whatever face was measured, and the conduction offsets on 40, many of them derived from measured gaps. They were 0.91 and 0.93 eV off (root mean square). Half of the valence offsets were within 0.38 eV, but 19 missed by over 1 eV, and the worst by 3.9 eV. Sorted afterwards, those with a face that is said to be made neutral by a partly filled plane, or with a warning of a field, did no better than predicting no change, and those with a gap of over 6 eV were about 1.2 eV off. The work and the dipole are unchecked. About a fifth of the library was added after this comparison: most of its magnets, ordered alloys and semimetals, every crystal of over 24 atoms, and those with Pr, Nd or a noble gas.", "properties": {"valence offset": {"bar": "missed, with a mean error in a change of 0.92 eV, against a bar of 0.35 and 1.76 for predicting no change", "least_change_taken_as_resolved": "0.95 eV"}, "conduction offset": {"bar": "missed, with a mean error in a change of 0.70 eV, against a bar of 0.35 and 1.42 for predicting no change", "least_change_taken_as_resolved": "0.95 eV"}}}, "warnings": ["Nothing tests how far the two crystals would react in time, or whether this interface could be grown. Other faces, endings or oxygen contents can give very different values."], "substrate": {"formula": "CdP2", "space_group": "Pna2_1", "lattice_lengths_A": [9.919, 5.402, 5.17], "face": "(100)", "cells_in_the_ending": 1, "outer_planes_before_relaxing": "Cd, P at 0.3 Å, P₂ at 1.5 Å, P at 2.7 Å", "on_the_relaxed_bare_face": "each element's outermost atom lies at a depth of 0.0 Å for P and 0.3 Å for Cd", "hse06_gap_eV": 2.12, "r2scan_rvv10_gap_without_spin_orbit_coupling_eV": 1.6, "spin_orbit_coupling_included": true, "bare_ionisation_energy_eV": 5.06, "bare_electron_affinity_eV": 2.94}, "film": {"formula": "SrCO3", "space_group": "Pnma", "lattice_lengths_A": [5.914, 5.107, 8.407], "face": "(100)", "cells_in_the_ending": 1, "outer_planes_before_relaxing": "CO₃, Sr₂ at 1.0 Å, CO₃ at 1.9 Å, CO₃ at 3.0 Å", "on_the_relaxed_bare_face": "each element's outermost atom lies at a depth of 0.0 Å for C, 0.0 Å for O and 0.9 Å for Sr", "note": "The lattice lengths are the unstrained crystal's, and the bare levels the strained film's.", "hse06_gap_eV": 6.4, "r2scan_rvv10_gap_without_spin_orbit_coupling_eV": 5.05, "spin_orbit_coupling_included": true, "bare_ionisation_energy_eV": 7.34, "bare_electron_affinity_eV": 0.94}, "fit": "2 cells of SrCO₃(100) on 3 of CdP₂(100), with [010] along [001], in 83.8 Å² and 212 atoms; the film is strained by +1.2% and −3.6% in the plane and +1.9% along its normal", "values": {"valence_offset_eV": -2.82, "conduction_offset_eV": 1.46, "work_of_separation_J_per_m2": 0.45, "shortest_distance_across_A": 2.3, "interface_dipole_eV": -0.54, "alignment": "straddling (type I), with the lower conduction edge in CdP₂ and the higher valence edge in CdP₂"}, "standard_errors": {}, "definitions": {"valence_offset_eV": "The film's valence edge less the substrate's.", "conduction_offset_eV": "The film's conduction edge less the substrate's.", "work_of_separation_J_per_m2": "The energy to part the interface into two relaxed slabs, with the film still strained.", "shortest_distance_across_A": "The shortest distance between an atom of the substrate and one of the film.", "interface_dipole_eV": "How far joining raises the film's levels against the substrate's, from where a common vacuum level puts them."}, "search": ["the learned potential PET-MAD, with D3's dispersion, relaxed 32 placings, and has a work of separation of 0.53 J/m² for this one", "CdP₂ ends, before relaxing and in one cell of its face, in Cd, P at 0.3 Å, P₂ at 1.5 Å, P at 2.7 Å", "SrCO₃ ends, before relaxing and in one cell of its face, in CO₃, Sr₂ at 1.0 Å, CO₃ at 1.9 Å, CO₃ at 3.0 Å"], "other_endings": [], "bonding": "shortest distance across 2.30 Å (O–Cd, the film's atom first); contacts within 1.17 times their covalent radii and 0.7 Å of both atoms' shortest: O–Cd 2.4 per nm² at 2.30–2.34 Å, Sr–P 1.2 per nm² at 3.32 Å", "structure": {"cell_A": [[5.17, 0.0, 0.0], [0.0, 16.207, 0.0], [0.0, 0.0, 53.76]], "symbols": "Cd P P P P Cd Cd P P P P Cd Cd P P P P Cd Cd P P P P Cd Cd P P P P Cd Cd P P P P Cd Cd P P P P Cd Cd P P P P Cd Cd P P P P Cd Cd P P P P Cd Cd P P P P Cd Cd P P P P Cd C O O O Sr Sr O O O C C O O O Sr Sr O O O C C O O O Sr Sr O O O C C O O O Sr Sr O O O C C O O O Sr Sr O O O C C O O O Sr Sr O O O C C O O O Sr Sr O O O C C O O O Sr Sr O O O C C O O O Sr Sr O O O C C O O O Sr Sr O O O C C O O O Sr Sr O O O C C O O O Sr Sr O O O C C O O O Sr Sr O O O C C O O O Sr Sr O O O C", "substrate_atoms": 72, "positions_from_the_learned_potential_A": [[2.79, 0.64, 7.27], [4.52, 2.5, 6.98], [3.41, 3.84, 8.27], [0.71, 1.5, 8.43], [1.79, 3.02, 9.53], [0.01, 4.85, 9.87], [2.59, 2.16, 11.77], [4.38, 0.32, 12.1], [3.36, 4.18, 13.22], [0.77, 1.23, 13.35], [1.79, 5.08, 14.47], [0.0, 3.24, 14.81], [2.59, 0.54, 16.73], [4.38, 2.38, 17.06], [3.36, 3.93, 18.18], [0.77, 1.48, 18.31], [1.79, 3.02, 19.43], [0.0, 4.86, 19.77], [2.57, 2.21, 21.71], [4.39, 0.38, 21.97], [3.33, 4.21, 23.16], [0.82, 1.17, 23.29], [1.91, 5.15, 24.59], [0.08, 3.28, 24.55], [2.79, 6.05, 7.27], [4.52, 7.9, 6.98], [3.41, 9.24, 8.27], [0.71, 6.9, 8.43], [1.79, 8.42, 9.53], [0.01, 10.25, 9.87], [2.59, 7.56, 11.77], [4.38, 5.72, 12.1], [3.36, 9.58, 13.22], [0.77, 6.63, 13.35], [1.79, 10.49, 14.47], [0.0, 8.64, 14.81], [2.59, 5.94, 16.73], [4.38, 7.79, 17.06], [3.36, 9.33, 18.18], [0.77, 6.88, 18.31], [1.79, 8.42, 19.43], [0.0, 10.26, 19.77], [2.59, 7.57, 21.73], [4.39, 5.73, 22.05], [3.35, 9.59, 23.17], [0.83, 6.57, 23.35], [1.9, 10.67, 24.44], [0.22, 8.74, 24.52], [2.79, 11.45, 7.27], [4.52, 13.3, 6.98], [3.41, 14.65, 8.27], [0.71, 12.3, 8.43], [1.79, 13.82, 9.53], [0.01, 15.65, 9.87], [2.59, 12.96, 11.77], [4.38, 11.12, 12.1], [3.36, 14.98, 13.22], [0.77, 12.03, 13.35], [1.79, 15.89, 14.47], [0.0, 14.05, 14.81], [2.59, 11.35, 16.73], [4.38, 13.19, 17.06], [3.36, 14.73, 18.18], [0.77, 12.28, 18.31], [1.79, 13.82, 19.43], [0.0, 15.67, 19.77], [2.65, 12.92, 21.59], [4.34, 11.07, 21.96], [3.3, 15.01, 22.98], [0.82, 11.95, 23.11], [1.93, 15.92, 24.46], [0.19, 14.11, 24.14], [1.19, 5.46, 46.78], [0.08, 4.8, 46.76], [2.3, 4.8, 46.74], [1.2, 6.74, 46.73], [1.18, 2.79, 45.76], [3.77, 6.61, 45.86], [3.77, 2.72, 44.93], [4.88, 0.79, 44.95], [2.66, 0.8, 44.95], [3.77, 1.44, 44.92], [1.19, 5.3, 43.78], [0.07, 5.94, 43.81], [2.3, 5.95, 43.8], [1.19, 4.02, 43.66], [1.19, 0.02, 42.93], [3.77, 4.08, 42.75], [3.77, 16.17, 41.97], [4.89, 1.89, 41.85], [2.66, 1.89, 41.85], [3.77, 1.24, 41.87], [1.19, 5.54, 40.81], [0.06, 4.9, 40.82], [2.31, 4.9, 40.82], [1.19, 6.81, 40.71], [1.19, 2.72, 39.88], [3.77, 6.77, 39.76], [3.77, 2.76, 38.93], [4.89, 0.85, 38.82], [2.65, 0.85, 38.82], [3.77, 1.49, 38.83], [1.19, 5.32, 37.79], [0.06, 5.96, 37.81], [2.31, 5.96, 37.81], [1.19, 4.05, 37.7], [1.19, 0.04, 36.87], [3.77, 4.09, 36.75], [3.77, 0.0, 35.91], [4.9, 1.91, 35.81], [2.65, 1.91, 35.81], [3.77, 1.27, 35.82], [1.19, 5.54, 34.78], [0.06, 4.9, 34.8], [2.31, 4.9, 34.8], [1.19, 6.81, 34.68], [1.19, 2.72, 33.86], [3.77, 6.77, 33.74], [3.77, 2.76, 32.91], [4.89, 0.85, 32.79], [2.65, 0.85, 32.79], [3.77, 1.49, 32.81], [1.19, 5.31, 31.73], [0.07, 5.96, 31.74], [2.3, 5.95, 31.75], [1.18, 4.03, 31.64], [1.18, 0.01, 30.91], [3.78, 4.09, 30.77], [3.76, 16.19, 29.98], [4.87, 1.89, 29.75], [2.65, 1.92, 29.92], [3.76, 1.26, 29.86], [1.16, 5.49, 28.68], [0.04, 4.84, 28.67], [2.27, 4.84, 28.72], [1.16, 6.76, 28.6], [1.25, 2.63, 27.94], [3.69, 6.73, 27.75], [4.19, 2.78, 26.49], [5.08, 0.74, 26.74], [2.92, 1.06, 27.14], [4.06, 1.51, 26.76], [1.19, 13.57, 46.78], [0.08, 12.91, 46.76], [2.3, 12.9, 46.74], [1.2, 14.84, 46.73], [1.18, 10.89, 45.76], [3.77, 14.71, 45.86], [3.77, 10.82, 44.93], [4.88, 8.9, 44.95], [2.66, 8.9, 44.95], [3.77, 9.54, 44.92], [1.19, 13.41, 43.78], [0.07, 14.05, 43.81], [2.3, 14.05, 43.8], [1.19, 12.13, 43.66], [1.19, 8.12, 42.93], [3.77, 12.18, 42.75], [3.77, 8.06, 41.97], [4.89, 9.99, 41.85], [2.66, 9.99, 41.85], [3.77, 9.34, 41.87], [1.19, 13.64, 40.81], [0.06, 13.0, 40.82], [2.31, 13.0, 40.82], [1.19, 14.91, 40.71], [1.19, 10.82, 39.88], [3.77, 14.87, 39.76], [3.77, 10.86, 38.93], [4.89, 8.95, 38.82], [2.65, 8.95, 38.82], [3.77, 9.59, 38.83], [1.19, 13.43, 37.79], [0.06, 14.07, 37.81], [2.31, 14.06, 37.81], [1.19, 12.16, 37.7], [1.19, 8.14, 36.87], [3.77, 12.19, 36.75], [3.77, 8.11, 35.91], [4.9, 10.01, 35.81], [2.65, 10.01, 35.81], [3.77, 9.38, 35.82], [1.19, 13.64, 34.78], [0.06, 13.0, 34.8], [2.31, 13.0, 34.8], [1.19, 14.91, 34.68], [1.19, 10.82, 33.86], [3.77, 14.87, 33.74], [3.77, 10.86, 32.91], [4.89, 8.95, 32.79], [2.65, 8.95, 32.79], [3.77, 9.59, 32.81], [1.19, 13.38, 31.72], [0.08, 14.03, 31.74], [2.3, 14.03, 31.73], [1.19, 12.1, 31.6], [1.19, 8.14, 30.86], [3.79, 12.16, 30.7], [3.77, 8.05, 29.85], [4.9, 9.97, 29.76], [2.67, 9.99, 29.8], [3.78, 9.33, 29.78], [1.2, 13.65, 28.65], [0.09, 13.01, 28.64], [2.32, 13.01, 28.62], [1.21, 14.94, 28.63], [1.23, 10.74, 27.8], [3.78, 15.01, 27.86], [3.89, 10.75, 27.03], [4.9, 8.77, 26.72], [2.69, 8.86, 26.93], [3.8, 9.5, 26.87]], "relaxed_positions_A": [[2.79, 0.64, 7.27], [4.52, 2.5, 6.98], [3.41, 3.84, 8.27], [0.71, 1.5, 8.43], [1.79, 3.02, 9.53], [0.01, 4.85, 9.87], [2.59, 2.16, 11.77], [4.38, 0.32, 12.1], [3.36, 4.18, 13.22], [0.77, 1.23, 13.35], [1.79, 5.08, 14.47], [0.0, 3.24, 14.81], [2.59, 0.54, 16.73], [4.38, 2.38, 17.06], [3.36, 3.93, 18.18], [0.77, 1.48, 18.31], [1.79, 3.02, 19.43], [0.0, 4.86, 19.77], [2.56, 2.19, 21.71], [4.37, 0.36, 21.99], [3.27, 4.21, 23.19], [0.8, 1.2, 23.3], [1.88, 5.17, 24.64], [0.04, 3.29, 24.53], [2.79, 6.05, 7.27], [4.52, 7.9, 6.98], [3.41, 9.24, 8.27], [0.71, 6.9, 8.43], [1.79, 8.42, 9.53], [0.01, 10.25, 9.87], [2.59, 7.56, 11.77], [4.38, 5.72, 12.1], [3.36, 9.58, 13.22], [0.77, 6.63, 13.35], [1.79, 10.49, 14.47], [0.0, 8.64, 14.81], [2.59, 5.94, 16.73], [4.38, 7.79, 17.06], [3.36, 9.33, 18.18], [0.77, 6.88, 18.31], [1.79, 8.42, 19.43], [0.0, 10.26, 19.77], [2.56, 7.57, 21.74], [4.37, 5.72, 22.08], [3.3, 9.61, 23.2], [0.78, 6.59, 23.38], [1.87, 10.72, 24.48], [0.2, 8.78, 24.5], [2.79, 11.45, 7.27], [4.52, 13.3, 6.98], [3.41, 14.65, 8.27], [0.71, 12.3, 8.43], [1.79, 13.82, 9.53], [0.01, 15.65, 9.87], [2.59, 12.96, 11.77], [4.38, 11.12, 12.1], [3.36, 14.98, 13.22], [0.77, 12.03, 13.35], [1.79, 15.89, 14.47], [0.0, 14.05, 14.81], [2.59, 11.35, 16.73], [4.38, 13.19, 17.06], [3.36, 14.73, 18.18], [0.77, 12.28, 18.31], [1.79, 13.82, 19.43], [0.0, 15.67, 19.77], [2.62, 12.94, 21.62], [4.32, 11.08, 21.98], [3.27, 15.03, 23.05], [0.78, 11.98, 23.14], [1.92, 15.99, 24.52], [0.21, 14.16, 24.17], [1.21, 5.46, 46.73], [0.1, 4.8, 46.71], [2.32, 4.79, 46.69], [1.22, 6.74, 46.69], [1.21, 2.78, 45.72], [3.79, 6.6, 45.82], [3.8, 2.72, 44.88], [4.91, 0.79, 44.9], [2.68, 0.79, 44.91], [3.79, 1.43, 44.87], [1.21, 5.3, 43.74], [0.1, 5.94, 43.76], [2.32, 5.94, 43.76], [1.21, 4.02, 43.61], [1.21, 0.01, 42.89], [3.79, 4.07, 42.7], [3.79, 16.16, 41.92], [4.91, 1.88, 41.8], [2.68, 1.88, 41.81], [3.79, 1.23, 41.82], [1.21, 5.53, 40.76], [0.09, 4.89, 40.77], [2.34, 4.89, 40.78], [1.21, 6.8, 40.66], [1.21, 2.71, 39.83], [3.8, 6.76, 39.71], [3.8, 2.75, 38.88], [4.92, 0.84, 38.77], [2.67, 0.84, 38.77], [3.79, 1.48, 38.78], [1.21, 5.32, 37.75], [0.08, 5.96, 37.76], [2.33, 5.95, 37.76], [1.21, 4.05, 37.65], [1.21, 0.03, 36.82], [3.8, 4.08, 36.7], [3.79, -0.0, 35.87], [4.92, 1.9, 35.76], [2.67, 1.9, 35.76], [3.79, 1.27, 35.77], [1.21, 5.53, 34.73], [0.09, 4.89, 34.75], [2.34, 4.89, 34.75], [1.21, 6.8, 34.64], [1.21, 2.71, 33.81], [3.8, 6.76, 33.69], [3.8, 2.75, 32.86], [4.92, 0.84, 32.74], [2.67, 0.84, 32.74], [3.79, 1.48, 32.76], [1.22, 5.3, 31.72], [0.11, 5.95, 31.74], [2.33, 5.95, 31.74], [1.21, 4.02, 31.62], [1.21, 0.02, 30.82], [3.81, 4.09, 30.69], [3.79, 16.19, 29.92], [4.91, 1.9, 29.71], [2.69, 1.92, 29.89], [3.79, 1.26, 29.82], [1.2, 5.51, 28.67], [0.09, 4.86, 28.67], [2.32, 4.86, 28.71], [1.2, 6.79, 28.56], [1.3, 2.67, 27.85], [3.74, 6.72, 27.64], [4.17, 2.81, 26.57], [5.11, 0.78, 26.77], [2.95, 1.05, 27.2], [4.07, 1.54, 26.82], [1.21, 13.56, 46.73], [0.1, 12.9, 46.71], [2.32, 12.89, 46.69], [1.22, 14.84, 46.69], [1.21, 10.89, 45.72], [3.79, 14.71, 45.82], [3.8, 10.82, 44.88], [4.91, 8.89, 44.9], [2.68, 8.89, 44.91], [3.79, 9.54, 44.87], [1.21, 13.4, 43.74], [0.1, 14.04, 43.76], [2.32, 14.04, 43.76], [1.21, 12.12, 43.61], [1.21, 8.12, 42.89], [3.79, 12.18, 42.7], [3.79, 8.06, 41.92], [4.91, 9.99, 41.8], [2.68, 9.98, 41.81], [3.79, 9.33, 41.82], [1.21, 13.64, 40.76], [0.09, 13.0, 40.77], [2.34, 13.0, 40.78], [1.21, 14.9, 40.66], [1.21, 10.81, 39.83], [3.8, 14.87, 39.71], [3.8, 10.85, 38.88], [4.92, 8.95, 38.77], [2.67, 8.95, 38.77], [3.79, 9.58, 38.78], [1.21, 13.42, 37.75], [0.08, 14.06, 37.76], [2.33, 14.06, 37.76], [1.21, 12.15, 37.65], [1.21, 8.14, 36.82], [3.8, 12.19, 36.7], [3.79, 8.1, 35.87], [4.92, 10.01, 35.76], [2.67, 10.01, 35.76], [3.79, 9.37, 35.77], [1.21, 13.64, 34.73], [0.09, 13.0, 34.75], [2.34, 13.0, 34.75], [1.21, 14.9, 34.64], [1.21, 10.81, 33.81], [3.8, 14.87, 33.69], [3.8, 10.85, 32.86], [4.92, 8.95, 32.74], [2.67, 8.95, 32.74], [3.79, 9.58, 32.76], [1.22, 13.38, 31.7], [0.1, 14.03, 31.73], [2.33, 14.03, 31.72], [1.22, 12.11, 31.58], [1.22, 8.13, 30.79], [3.81, 12.16, 30.62], [3.79, 8.04, 29.82], [4.92, 9.96, 29.76], [2.7, 9.98, 29.79], [3.8, 9.32, 29.77], [1.23, 13.66, 28.63], [0.12, 13.02, 28.63], [2.35, 13.01, 28.62], [1.24, 14.94, 28.59], [1.26, 10.74, 27.74], [3.81, 15.0, 27.74], [3.9, 10.77, 27.08], [4.93, 8.81, 26.75], [2.71, 8.87, 26.95], [3.82, 9.52, 26.91]], "largest_force_eV_per_A": 0.117}, "run_times": ["structure search with the learned potential PET-MAD and D3 (212 atoms): 1,059 s on 16 vCPUs (AMD EPYC).", "r²SCAN+rVV10 potentials and edges of a bulk crystal in our DFT code, 2 runs (12 to 20 atoms): 7 s each on 16 vCPUs (AMD EPYC).", "HSE06 band edges of a bulk crystal in our DFT code, 2 runs (12 to 20 atoms): 9 to 13 s each on 16 vCPUs (AMD EPYC).", "r²SCAN+rVV10 relaxation of a slab in our DFT code, 3 runs (72 to 212 atoms): 83 to 2,052 s each on 16 vCPUs (AMD EPYC, Intel Xeon).", "r²SCAN+rVV10 single point of a slab in our DFT code, 3 runs (72 to 212 atoms): 49 to 360 s each on 16 vCPUs (AMD EPYC, Intel Xeon)."]}